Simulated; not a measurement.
{"property": "local vibrational modes of a defect", "host": "α-Al₂O₃", "formula": "Al2O3", "defect": "C on a site of O", "symbol": "C_O", "charge": "0", "space_group_of_the_host": "R-3c", "series": ["Local modes of an atom on a site of O in α-Al₂O₃", "Local modes of C_O in α-Al₂O₃, by charge", "Local modes of C_O(0) across hosts"], "method": "Every value is calculated by DFT, and not measured, in the plane-wave PAW program VASP 6.6.1, and is in the meta-GGA r²SCAN unless it's under another method's name. The cell has 80 sites, on the lattice of r²SCAN in our DFT code, with one mean-value k-point, a cutoff of 500 eV and the PAW files Al, C_GW_new and O_GW_new. Each run began with a rough one in PBEsol. The form and spin that it starts from were the lowest at this charge in HSE06, in a search of many sites, shapes and spins in our DFT code, on an earlier build, in which this charge is stable for some Fermi levels. That leaves out states whose carrier spreads into the host's bands. Such a search misses a lower form in about 4% of cases. r²SCAN relaxed that start, and moved the light atom (C#1) by ±0.02 Å along three axes. The other force constants began as the perfect supercell's in r²SCAN, with guessed springs for new bonds. Those that a local mode needs were then calculated, by further moves along it, until at least 95% of it lay along calculated moves. That analysis is by our own code. To compare methods, the screened hybrid HSE06 and the GGAs PBEsol and RPBE were each set to relax the defect in that cell, and to move it there along the highest of those modes, up to three (only the highest of a degenerate set), allowing for a small change in their shape. All keep that one lattice. Each method's own would change its values. There is no dispersion term, spin–orbit coupling, temperature or zero-point expansion of the lattice.", "lab_check": "For modes of heavier atoms, r²SCAN passed a check against 45 measured lines in semiconductors, with none in an oxide. It found no mode for one. Its harmonic values of the rest were 2.0% off on average and 9% at worst, and its changes between defects in one host were 8% off, with the right sign in 269 of the 270 that were over 3%. HSE06 was about 2% off, and PBEsol and RPBE 3 to 4% too low. Over both H and heavier atoms, 45 isotope shifts were 4.6% off. Most of the measured lines were read in abstracts, reviews and tables, and no mode in a gap of the host's bands was among them.", "known_error": "In 95 defects in oxides, nitrides and other crystals with wide gaps, a cell of about twice this size changed local modes by 0.5% on average and 2.6% at most, but for one that relaxed otherwise. A 2×2×2 k-mesh changed those of about 120 defects by 0.2% on average and 3% at most. Harder PAW files at 950 eV changed 115 defects' modes by 0.5% on average and 7% at most. Moving every atom changed three defects' by at most 0.2%. A mode near a band's edge can count as local in one cell and not in another, and one can be missed if it's weakly localised, above all in a gap, or if it lies mostly on a displaced neighbour. Under 1,000 cm⁻¹ HSE06's values, which come from its forces, are now and then rough. ", "definitions": "A local mode here lies outside the perfect crystal's phonon bands (over 1% above their top, or in a gap and 2.5% clear of them), and has at least 30% of its kinetic energy on the light atoms and their neighbours. The defect's other atoms may have modes of their own, which are given apart, and only where they were calculated and lie over 2% above the bands. The point group is that of the atoms within about 3 Å of the defect, to 0.05 Å. Modes that it makes degenerate are given as one, at their mean, since the cell's shape and its k-points can split them, and can lower the point group too. Wavenumbers are harmonic unless they're called anharmonic, and are for each element's commonest isotope. Whether a mode shows in infrared absorption or Raman scattering isn't calculated. A light atom's force constants and own wavenumbers are with every other atom held, along its three principal axes, and aren't lines of a spectrum. Its quartiles are those of the wavenumbers among which its kinetic energy along that axis is shared once all atoms move. Inside the host's bands these are rough, since they rest mostly on the perfect crystal's force constants, and are no sharp lines. A small v is a vacancy.", "structure_in_r²SCAN": {"shape": "One C lies on a 4-fold site of O, with 4 Al at 1.93 to 2.08 Å.", "point_group": "C2", "atoms_Å": {"C#1": "0.000 0.000 0.000", "Al#2": "-0.847 -1.466 -0.926", "Al#3": "1.696 0.003 0.924", "Al#4": "-0.723 1.383 1.378", "Al#5": "-0.833 1.321 -1.380"}, "largest_force_left_eV/Å": 0.007}, "electrons_in_r²SCAN": {"net_spin_μB": 2, "moments_in_the_atoms'_spheres_μB": {"C#1": 0.87}, "least_gap_within_one_spin_at_the_k_point_eV": 1.96, "energies_of_other_net_spins_above_it_unrelaxed_eV": {"0 μB, with every electron paired (opposed spins weren't tried, and may lie lower)": 0.79, "4 μB": 7.11}}, "top_of_the_host's_phonon_bands_in_r²SCAN": "877 cm⁻¹, from the force constants of a perfect cell of 190 sites. Those lack the long-range field of the longest longitudinal optical waves, which may lie higher, or in a gap. Without that field a gap among the optical bands can also close, and a mode in it then isn't listed.", "local_modes": [{"r²SCAN_wavenumber_cm⁻¹": 910, "degeneracy": 1, "lies": "4% above the host's phonon bands, but so near them that the longest longitudinal optical waves, which the cell lacks, may reach it", "shares_of_its_kinetic_energy": {"C#1": 0.7, "Al#2": 0.07, "Al#3": 0.07}, "moves_for_a_longest_of_1": {"C#1": "0.59 0.35 0.73", "Al#2": "-0.09 -0.15 -0.12", "Al#3": "-0.17 -0.01 -0.12", "Al#4": "0.02 -0.05 -0.06", "Al#5": "-0.03 0.04 -0.05"}, "changes_of_bonds_with_those_moves": {"C#1–Al#2": 1.09, "C#1–Al#3": -1.08, "C#1–Al#4": -0.58, "C#1–Al#5": 0.57}, "direction_of_C#1's_move": "43° from the c axis", "isotopes_in_r²SCAN": [{"change": "¹³C in place of ¹²C at C#1", "wavenumber_cm⁻¹": 886, "shift_cm⁻¹": -23.9}], "by_method_cm⁻¹": {"r²SCAN": 910, "HSE06": 907, "PBEsol": 899, "RPBE": 912}, "methods'_range_as_%_of_their_mean": 1.4}], "light_atoms_in_r²SCAN": [{"atom": "C#1", "neighbours_Å": {"Al#2": 1.93, "Al#3": 1.931, "Al#4": 2.082, "Al#5": 2.084}, "principal_axes": [{"axis": "-0.58 -0.34 -0.74", "force_constant_eV/Å²": 30.1, "own_wavenumber_cm⁻¹": 826, "quartiles_cm⁻¹": [810, 910, 910]}, {"axis": "0.50 -0.86 0.01", "force_constant_eV/Å²": 16.3, "own_wavenumber_cm⁻¹": 608, "quartiles_cm⁻¹": [480, 650, 680]}, {"axis": "-0.64 -0.37 0.67", "force_constant_eV/Å²": 6.99, "own_wavenumber_cm⁻¹": 398, "quartiles_cm⁻¹": [300, 350, 450]}]}], "bonds_by_method_Å": {"mean from C#1 to Al#2 and Al#3": {"r²SCAN": 1.931, "HSE06": 1.932, "PBEsol": 1.928, "RPBE": 1.924}}, "host_crystal": {"primitive_cell_Å": ["-4.7596 0.0000 0.0000", "2.3798 -4.1219 0.0000", "-2.3798 1.3740 4.3321"], "supercell_matrices": {"80 sites": [[-2, -2, 0], [-2, 0, 0], [0, 0, -2]]}}, "run_times": ["r²SCAN relaxation, force constants and local modes, in VASP, in the small cell (80 atoms): 1,193 s on 16 vCPUs (AMD EPYC).", "HSE06 relaxation and displacements, in VASP, in the small cell (80 atoms): 874 s on 32 vCPUs (AMD EPYC).", "PBEsol relaxation and displacements, in VASP, in the small cell (80 atoms): 390 s on 16 vCPUs (AMD EPYC).", "RPBE relaxation and displacements, in VASP, in the small cell (80 atoms): 249 s on 16 vCPUs (Intel Xeon).", "r²SCAN single point at another spin, in VASP, in the small cell, 2 runs (80 atoms): 68 to 151 s each on 16 vCPUs (AMD EPYC, Intel Xeon)."]}